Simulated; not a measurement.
{"series": "Adsorption of TaCl5 on fluorinated crystalline oxides", "what_changes": "the oxide", "about": "These values are gathered from the members' own records, and the series may have further members that aren't given here. A pair of members is compared in the methods that have both. The methods disagree on it if two put it in opposite orders, each by more than any stated margin, and it's otherwise too close to tell if one is within that margin. Signs are counted likewise. A percentage is null where the mean size is within the margin. Agreement between methods doesn't show that they're right.", "quantities": [{"quantity": "adsorption energy, in eV", "methods_and_checks": ["Plane-wave PAW DFT, with one adsorbate in a periodic slab's cell. A learned potential proposed the poses, r²SCAN+rVV10 relaxed the best, and the other functionals took its lowest structure, which they relaxed again on metals and left as it was elsewhere, so another form may be lower in them. Each value is for the lowest structure found in which the adsorbate stays whole, counted from the clean slab and the free adsorbate, and is negative for binding. A member that reacted in every start, or in effect in its lowest structure, is missing. Reactions weren't searched for and no barrier was calculated, so a member with no remark on a lower product may be only metastable too. Members can also differ in their cell, as each one's coverage shows, and unlike surfaces in their slab's thickness and in how fully they're ended."], "members": [{"member": "fluorinated α-Al₂O₃(0001), with 15.3 bridging F per nm²", "note": "0.7 per nm²; no bond to the surface; its class is unchecked against measurements", "r²SCAN+rVV10": -0.38, "rev-vdW-DF2": -0.3, "RPBE-D3": -0.39, "HSE06-D3": -0.58, "ωB97M-V": -0.43}, {"member": "α-cristobalite SiO₂(101) with 4.9 F per nm²", "note": "0.6 per nm²; Ta bonded to the surface's F at 2.50 Å; its class is unchecked against measurements", "r²SCAN+rVV10": -0.58, "rev-vdW-DF2": -0.41, "RPBE-D3": -0.38, "HSE06-D3": -0.64, "ωB97M-V": -0.61}, {"member": "fluorinated anatase TiO₂(101), with 5.2 terminal F and 5.2 bridging F per nm²", "note": "0.9 per nm²; Ta bonded to the surface's F at 2.28 Å; its class is unchecked against measurements", "r²SCAN+rVV10": -0.69, "rev-vdW-DF2": -0.46, "RPBE-D3": -0.48, "HSE06-D3": -0.84, "ωB97M-V": -0.71}, {"member": "fluorinated wurtzite ZnO(10-10), with 11.9 F per nm²", "note": "0.7 per nm²; Ta bonded to the surface's F at 1.94 Å, with 1 Zn–F bond of the slab opened; counted from a metastable form of the clean slab; the search also met a lower product of a reaction, at -2.68 eV in r²SCAN+rVV10; its class is unchecked against measurements", "r²SCAN+rVV10": -1.67, "rev-vdW-DF2": -1.22, "RPBE-D3": -1.03, "HSE06-D3": -1.6, "ωB97M-V": -1.64}, {"member": "fluorinated β-Ga₂O₃(010), with 2.9 terminal F and 8.7 bridging F per nm²", "note": "0.7 per nm²; Ta bonded to the surface's F at 2.01 Å; counted from a metastable form of the clean slab; its class is unchecked against measurements", "r²SCAN+rVV10": -2.09, "rev-vdW-DF2": -1.69, "RPBE-D3": -1.38, "HSE06-D3": -2.07, "ωB97M-V": -2.1}, {"member": "fluorinated bixbyite Y₂O₃(111), with 3.1 bridging F per nm²", "note": "0.5 per nm²; Ta bonded to the surface's O at 1.91 Å; its class is unchecked against measurements", "r²SCAN+rVV10": -3.24, "rev-vdW-DF2": -2.74, "RPBE-D3": -2.5, "HSE06-D3": -3.51, "ωB97M-V": -3.4}, {"member": "fluorinated monoclinic ZrO₂(-111), with 18.0 F per nm²", "note": "0.8 per nm²; Cl bonded to the surface's Zr at 2.51 Å, with 1 Ta–Cl bond much stretched, with 2 Zr–O and 2 Zr–F bonds of the slab opened; counted from a metastable form of the clean slab; its class is unchecked against measurements; its own record has a doubt", "r²SCAN+rVV10": -1.09, "rev-vdW-DF2": -0.87, "RPBE-D3": -0.87, "HSE06-D3": -1.22, "ωB97M-V": -1.19}, {"member": "fluorinated bixbyite In₂O₃(111), with 3.4 bridging F per nm²", "note": "0.6 per nm²; Ta bonded to the surface's O at 1.92 Å, with 1 In–O bond of the slab opened; its class is unchecked against measurements", "r²SCAN+rVV10": -2.27, "rev-vdW-DF2": -1.68, "RPBE-D3": -1.43, "HSE06-D3": -2.41, "ωB97M-V": -2.4}, {"member": "fluorinated monoclinic HfO₂(-111), with 18.3 F per nm²", "note": "0.8 per nm²; Cl bonded to the surface's Hf at 2.46 Å, with 1 Ta–Cl bond much stretched, with 2 Hf–O and 3 Hf–F bonds of the slab opened; counted from a metastable form of the clean slab; its class is unchecked against measurements; its own record has a doubt", "r²SCAN+rVV10": -1.2, "rev-vdW-DF2": -1.01, "RPBE-D3": -1.05, "HSE06-D3": -1.39, "ωB97M-V": -1.36}], "agreement": {"margin": 0.05, "all methods": {"on_each_member's_sign": {"agree": 9, "disagree": 0}, "on_each_pair's_order": {"agree": 32, "disagree": 0, "too_close_to_tell": 4}}, "rev-vdW-DF2 against r²SCAN+rVV10": {"on_each_member's_sign": {"agree": 9, "disagree": 0}, "on_each_pair's_order": {"agree": 34, "disagree": 0, "too_close_to_tell": 2}, "mean_difference": 0.314, "mean_absolute_difference_as_percent_of_the_mean_size": 21.4, "mean_absolute_difference_in_changes_between_members_as_percent_of_their_mean_size": 18.8}, "RPBE-D3 against r²SCAN+rVV10": {"on_each_member's_sign": {"agree": 9, "disagree": 0}, "on_each_pair's_order": {"agree": 33, "disagree": 0, "too_close_to_tell": 3}, "mean_difference": 0.411, "mean_absolute_difference_as_percent_of_the_mean_size": 28.2, "mean_absolute_difference_in_changes_between_members_as_percent_of_their_mean_size": 33.3}, "HSE06-D3 against r²SCAN+rVV10": {"on_each_member's_sign": {"agree": 9, "disagree": 0}, "on_each_pair's_order": {"agree": 36, "disagree": 0}, "mean_difference": -0.117, "mean_absolute_difference_as_percent_of_the_mean_size": 9.3, "mean_absolute_difference_in_changes_between_members_as_percent_of_their_mean_size": 11.6}, "ωB97M-V against r²SCAN+rVV10": {"on_each_member's_sign": {"agree": 9, "disagree": 0}, "on_each_pair's_order": {"agree": 36, "disagree": 0}, "mean_difference": -0.07, "mean_absolute_difference_as_percent_of_the_mean_size": 5.2, "mean_absolute_difference_in_changes_between_members_as_percent_of_their_mean_size": 7.5}}}]}